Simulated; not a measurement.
{"property": "nucleation of a metal on a surface: a small cluster, flat against heaped", "metal": "Pt", "atoms": 3, "substrate": "a free monolayer of MoS₂, with one top S in 16 missing", "series": ["Pt clusters on a free monolayer of MoS₂, with one top S in 16 missing, by the number of atoms", "Clusters of 3 atoms on a free monolayer of MoS₂, with one top S in 16 missing, by the metal", "Clusters of 3 Pt atoms, by the substrate"], "slab": "The sheet has the bulk crystal's lattice, and one atom is held so that it can't drift. Its cell has 47 atoms.", "method": "Plane-wave PAW DFT, with a dipole correction, a 2×2 k-mesh and 0.03 eV of Gaussian smearing, from which the energies are extrapolated to none. r²SCAN+rVV10 (cutoff 570 eV) chose the structures. PBEsol (420 eV) and rev-vdW-DF2 (420 eV) relaxed those again wherever they give a value, with no wider search. All are on r²SCAN+rVV10's lattice. In the DFT code each final energy had a search for lower electronic states with collinear spins, which doesn't try every magnetic order. There is no spin–orbit, zero-point or thermal term, and no vibrations were calculated. The free atom is in each method's lowest state, which needn't be the real atom's.", "search": "The learned potentials PET-MAD-S v1.6.0 and PET-OMat-S v1.0.0 (with D3) and a third one relaxed 370 random, grown and altered starts, and any that split or came within 4.3 Å of its periodic image was dropped. r²SCAN+rVV10 at 450 eV on a 1×1 k-mesh shifted off Γ began to relax 17 of their low structures, and went on with 5, of which 4 had the full settings. A potential also chose some of the relaxations' steps, but every structure here ends on DFT's own forces (at most 0.06 eV/Å, or 0.08 in the other relaxed methods).", "definitions": "A cluster is heaped if an atom sits on top of others, or stands over 1.2 Å above one and clearly further from the slab, so an upright one counts. Any other is called flat, and can be tilted, puckered or even three-dimensional. Either may be a saddle. One under which a bond of the slab has parted counts apart, as reacted. Reactions, alloying and defects weren't searched for. But for their difference, the energies are of the lower of flat and heaped, and a positive binding is a gain.", "known_errors": "This method missed our own marks against measurements. In r²SCAN+rVV10, dimers' binding on metals had a median error of 47% (0.09 eV; always guessing the measured median gives 34%), too strong in 6 of 14, with the right sign in 10 of 11 changes over 0.1 eV. Lone atoms' binding, nearly all on metals, had a median error of 26% (0.53 eV; always guessing the measured median gives 15%), too strong in 21 of 26, with the right sign in 48 of 62 changes over 0.1 eV. Whether the flat cluster of six is the lower gave the observed wetting in 50 of 59 pairs, and wrongly said 'wets' in 9 and 'does not wet' in 0, while guessing that metals alone are wetted gets 50. No nitride, silica or passivated face was among these. A search of twice the effort from another seed, on 25 random pairs of this sort, ended over 0.1 eV lower for 8 of 129 structures and as much higher for 1 (by at most 1.2 eV, or 11% of that one's binding against free atoms). It found 6 forms that the first hadn't, and missed 3. With a denser mesh (and a metal one layer thicker) or a wider sheet, the binding per atom of 12 clusters of four against free atoms moved by at most 0.09 eV (2%). Heaped less flat moved by at most 0.11 eV (10% of its mean size), but for one case whose new search missed the lowest heap, by 2.0 eV.", "doubts": ["The lone adatom sits in the cell's one vacancy, so a binding against lone adatoms or smaller clusters sets one cluster on one vacancy against parts that each have their own. It's far weaker than the binding of an atom that arrives over the perfect sheet, and a negative value doesn't mean that the atoms repel.", "Some of these results are doubtful; see the notes after them."], "energies_eV": {"heaped less flat, for the whole cluster (positive if flat is lower)": {"r²SCAN+rVV10": 0.78, "PBEsol": 1.1, "rev-vdW-DF2": 0.53}, "binding per atom, against lone adatoms": {"r²SCAN+rVV10": -1.18, "PBEsol": -1.03, "rev-vdW-DF2": -1.18}, "binding of the last atom, against a lone adatom": {"r²SCAN+rVV10": -1.15, "PBEsol": -0.76, "rev-vdW-DF2": -1.25}, "energy per atom over the bulk metal": {"r²SCAN+rVV10": 1.47, "PBEsol": 1.32, "rev-vdW-DF2": 1.38}, "binding per atom, against free atoms": {"r²SCAN+rVV10": 4.64, "PBEsol": 5.1, "rev-vdW-DF2": 4.52}}, "agreement_on_the_sign": {"heaped less flat, for the whole cluster (positive if flat is lower)": "all 3 methods agree", "binding per atom, against lone adatoms": "all 3 methods agree"}, "structures_in_r²SCAN+rVV10": {"surface_cell_ang": [[12.69, 0.0], [-6.35, 10.99]], "flat": {"shape": "planar", "raised_atoms": 0, "distances_between_neighbours_ang": [2.53, 2.53, 2.53], "each_atom's_nearest_in_the_slab_ang": ["S 2.35, S 2.36, Mo 2.68", "S 2.35, S 2.36, Mo 2.68", "S 2.36, S 2.36, Mo 2.68"], "heights_over_the_clean_slab's_highest_atom_but_H_ang": [1.06, 1.06, 1.06], "largest_move_of_a_slab_atom_but_H_ang": 0.14, "bader_charge_e": -0.2, "atoms'_Hirshfeld_moments_muB": [0.0, 0.0, 0.0], "moment_of_the_cell_muB": 0.0, "highest_filled_and_lowest_empty_level_on_the_mesh_from_the_vacuum_eV": [-5.06, -4.83], "binding_within_the_cluster_lifted_off_and_frozen_eV": 7.3, "binding_of_that_frozen_cluster_to_the_slab_eV": 6.62, "distance_to_its_periodic_image_ang": 10.2, "atoms_from_its_middle_ang": ["Pt 0.00 -1.46 0.00", "Pt 1.26 0.73 0.00", "Pt -1.26 0.73 0.00"], "nearest_slab_atoms_ang": ["S 1.58 2.79 -1.09", "S -1.63 -2.77 -1.09", "S 3.21 -0.03 -1.09", "S 1.63 -2.77 -1.09", "S -1.58 2.79 -1.09", "S -3.21 -0.03 -1.09", "Mo 1.61 0.93 -2.65", "Mo 0.00 -1.85 -2.65", "Mo -1.61 0.93 -2.65"]}, "heaped": {"shape": "planar", "raised_atoms": 1, "distances_between_neighbours_ang": [2.44, 2.45, 2.53], "each_atom's_nearest_in_the_slab_ang": ["S 2.21", "S 3.95", "Mo 2.62, S 2.73, Mo 2.76, Mo 2.86, S 3.01"], "heights_over_the_clean_slab's_highest_atom_but_H_ang": [1.76, 2.88, 0.43], "largest_move_of_a_slab_atom_but_H_ang": 0.09, "bader_charge_e": -0.35, "atoms'_Hirshfeld_moments_muB": [0.0, 0.0, 0.0], "moment_of_the_cell_muB": 0.0, "highest_filled_and_lowest_empty_level_on_the_mesh_from_the_vacuum_eV": [-5.61, -5.12], "binding_within_the_cluster_lifted_off_and_frozen_eV": 7.4, "binding_of_that_frozen_cluster_to_the_slab_eV": 5.73, "distance_to_its_periodic_image_ang": 10.6, "atoms_from_its_middle_ang": ["Pt 0.73 -1.24 0.07", "Pt -0.31 0.66 1.19", "Pt -0.42 0.58 -1.26"], "nearest_slab_atoms_ang": ["S 1.36 -2.36 -1.73", "Mo -1.82 1.22 -3.38", "S -1.69 2.95 -1.71", "Mo 1.34 1.26 -3.28", "Mo -0.26 -1.45 -3.26", "S -3.38 0.31 -1.78", "S 1.38 3.06 -1.72", "S 2.92 0.34 -1.73", "S -1.82 -2.39 -1.72"]}}, "lone_adatom": {"binding_against_the_free_atom_eV": {"r²SCAN+rVV10": 5.81, "PBEsol": 6.13, "rev-vdW-DF2": 5.7}, "in_r²SCAN+rVV10": {"each_atom's_nearest_in_the_slab_ang": ["Mo 2.61, Mo 2.61, Mo 2.61"], "heights_over_the_clean_slab's_highest_atom_but_H_ang": [0.23], "largest_move_of_a_slab_atom_but_H_ang": 0.1, "bader_charge_e": -0.4, "atoms'_Hirshfeld_moments_muB": [0.0], "moment_of_the_cell_muB": 0.0, "highest_filled_and_lowest_empty_level_on_the_mesh_from_the_vacuum_eV": [-5.87, -4.34]}}, "free_atom's_unpaired_electrons": {"r²SCAN+rVV10": 2.0, "PBEsol": 2.0, "rev-vdW-DF2": 2.0, "HSE06+D3(BJ)": 2.0}, "bulk_metal_cohesive_energy_eV": {"r²SCAN+rVV10": 6.11, "PBEsol": 6.41, "rev-vdW-DF2": 5.9}, "clean_slab_in_r²SCAN+rVV10": {"band_edges_from_the_vacuum_on_a_3x3_mesh_through_Gamma_eV": [-6.02, -4.85]}, "other_runs": "Those of the lone adatom, the clean slab and the other references are in this pair's record of two atoms, and each smaller cluster's in its own.", "notes_on_the_results": {"doubts": ["The program questioned the state or energy of the free atom in PBEsol (fractionally_occupied_shell) and the free atom in rev-vdW-DF2 (fractionally_occupied_shell)."]}, "run_times": ["relaxations with a learned potential, and not DFT, 4 runs (50 atoms): 1 to 13 s each on one shared H100.", "search for a cluster's structures on the learned potential PET-MAD-S v1.6.0 (50 atoms): 174 s on 8 vCPUs (Intel Xeon).", "search for a cluster's structures on the learned potential PET-OMat-S v1.0.0 (50 atoms): 188 s on 8 vCPUs (Intel Xeon).", "r²SCAN+rVV10 points of a first look at a cluster, in the DFT code, 10 runs (50 atoms): 62 to 186 s each on 8 vCPUs (AMD EPYC, AMD EPYC 9755, Intel Xeon).", "r²SCAN+rVV10 points of a first look at a cluster (first steps chosen on PET-MAD-S v1.6.0, corrected to them), in the DFT code, 3 runs (50 atoms): 80 to 337 s each on 8 vCPUs (AMD EPYC, Intel Xeon).", "r²SCAN+rVV10 points of a first look at a cluster (first steps chosen on PET-OMat-S v1.0.0, corrected to them), in the DFT code, 4 runs (50 atoms): 86 to 175 s each on 8 vCPUs (AMD EPYC, Intel Xeon).", "r²SCAN+rVV10 points that relax a cluster, in the DFT code (50 atoms): 76 s on 8 vCPUs (AMD EPYC).", "r²SCAN+rVV10 points that relax a cluster (first steps chosen on PET-MAD-S v1.6.0, corrected to them), in the DFT code, 2 runs (50 atoms): 95 to 99 s each on 8 vCPUs (AMD EPYC, Intel Xeon).", "r²SCAN+rVV10 points that relax a cluster (first steps chosen on PET-OMat-S v1.0.0, corrected to them), in the DFT code, 2 runs (50 atoms): 103 to 238 s each on 8 vCPUs (AMD EPYC).", "r²SCAN+rVV10 points that relax a cluster, with the search for lower states, in the DFT code (50 atoms): 504 s on 16 vCPUs (AMD EPYC).", "r²SCAN+rVV10 points that relax a cluster, with the search for lower states (first steps chosen on PET-MAD-S v1.6.0, corrected to them), in the DFT code, 2 runs (50 atoms): 458 to 844 s each on 16 vCPUs (AMD EPYC, Intel Xeon 6975P-C).", "r²SCAN+rVV10 points that relax a cluster, with the search for lower states (first steps chosen on PET-OMat-S v1.0.0, corrected to them), in the DFT code (50 atoms): 674 s on 16 vCPUs (Intel Xeon).", "PBEsol points that relax a cluster, with the search for lower states, in the DFT code (50 atoms): 159 s on 16 vCPUs (AMD EPYC).", "rev-vdW-DF2 points that relax a cluster, with the search for lower states, in the DFT code (50 atoms): 439 s on 16 vCPUs (Intel Xeon 6975P-C).", "r²SCAN+rVV10 single points of a cluster lifted off its slab, with the search for lower states, in the DFT code, 2 runs (3 atoms): 322 to 363 s each on 8 vCPUs (AMD EPYC 9755).", "PBEsol points that relax a cluster, with the search for lower states (first steps chosen on PET-OMat-S v1.0.0, corrected to them), in the DFT code (50 atoms): 203 s on 16 vCPUs (Intel Xeon 6975P-C).", "rev-vdW-DF2 points that relax a cluster, with the search for lower states (first steps chosen on PET-OMat-S v1.0.0, corrected to them), in the DFT code (50 atoms): 175 s on 16 vCPUs (Intel Xeon)."]}